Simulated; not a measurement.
{"material": "F-43m GaP(110) on F-43m BeS(110)", "family": "junctions of semiconductors and insulators", "design": {"substrate": "BeS", "film": "GaP", "fit": 1}, "method": "One abrupt interface between two stoichiometric slabs in vacuum, at 0 K, with the film strained to the substrate. Indices are on the axes of each space group's standard setting. Each crystal was relaxed beforehand in r²SCAN+rVV10 in VASP. The learned potential PET-MAD ranked its faces and endings, and with D3 chose the arrangement, and but for magnetic metals and some other magnets set the film's thinning and inner displacements and each slab's far face, which DFT holds as they are. r²SCAN+rVV10 in our DFT code (PAW, 480 eV, dipole correction) relaxed up to 6 Å on each side of the interface, and the same atoms of each slab alone, for up to three pairs of endings. The values are those of the pair with the highest work of separation less the cost of its two cuts, which is the potential's less what the bare slabs gain in DFT. Band edges are those of the unstrained bulk crystals in HSE06, plus any spin–orbit shift from r²SCAN in VASP, lined up by the atoms' potentials in each slab's middle, and followed to the interface along any field there.", "check_against_measurements": {"summary": "The valence offsets were compared with published measurements on 103 pairs, whatever face was measured, and the conduction offsets on 40, many of them derived from measured gaps. They were 0.91 and 0.93 eV off (root mean square). Half of the valence offsets were within 0.38 eV, but 19 missed by over 1 eV, and the worst by 3.9 eV. Sorted afterwards, those with a face that is said to be made neutral by a partly filled plane, or with a warning of a field, did no better than predicting no change, and those with a gap of over 6 eV were about 1.2 eV off. The work and the dipole are unchecked. About a fifth of the library was added after this comparison: most of its magnets, ordered alloys and semimetals, every crystal of over 24 atoms, and those with Pr, Nd or a noble gas.", "properties": {"valence offset": {"bar": "missed, with a mean error in a change of 0.92 eV, against a bar of 0.35 and 1.76 for predicting no change", "least_change_taken_as_resolved": "0.95 eV"}, "conduction offset": {"bar": "missed, with a mean error in a change of 0.70 eV, against a bar of 0.35 and 1.42 for predicting no change", "least_change_taken_as_resolved": "0.95 eV"}}}, "known_limit": "Our DFT code often warns that a k-mesh, which is shifted off Γ, lacks the crystal's symmetry. For 107 bulk crystals with that warning, the HSE06 gaps were within 0.1 eV of VASP's. Its effect on the slabs is untested.", "warnings": ["Nothing tests how far the two crystals would react in time, or whether this interface could be grown. Other faces, endings or oxygen contents can give very different values."], "substrate": {"formula": "BeS", "space_group": "F-43m", "lattice_lengths_A": [4.865, 4.865, 4.865], "face": "(110)", "cells_in_the_ending": 1, "outer_planes_before_relaxing": "BeS, BeS at 1.7 Å", "on_the_relaxed_bare_face": "each element's outermost atom lies at a depth of 0.0 Å for S and 0.5 Å for Be", "hse06_gap_eV": 4.08, "r2scan_rvv10_gap_without_spin_orbit_coupling_eV": 3.53, "spin_orbit_coupling_included": false, "bare_ionisation_energy_eV": 7.18, "bare_electron_affinity_eV": 3.1}, "film": {"formula": "GaP", "space_group": "F-43m", "lattice_lengths_A": [5.434, 5.434, 5.434], "face": "(110)", "cells_in_the_ending": 1, "outer_planes_before_relaxing": "GaP, GaP at 1.9 Å", "on_the_relaxed_bare_face": "each element's outermost atom lies at a depth of 0.0 Å for P and 0.6 Å for Ga", "note": "The lattice lengths are the unstrained crystal's, and the bare levels the strained film's.", "hse06_gap_eV": 2.21, "r2scan_rvv10_gap_without_spin_orbit_coupling_eV": 1.79, "spin_orbit_coupling_included": true, "bare_ionisation_energy_eV": 5.83, "bare_electron_affinity_eV": 3.62}, "fit": "3 cells of GaP(110) on 4 of BeS(110), with [1-1-2] along [1-10], in 66.9 Å² and 148 atoms; the film is strained by +3.4% and +3.4% in the plane and −1.5% along its normal", "values": {"valence_offset_eV": 1.52, "conduction_offset_eV": -0.35, "work_of_separation_J_per_m2": 0.3, "shortest_distance_across_A": 2.19, "interface_dipole_eV": 0.17, "alignment": "straddling (type I), with the lower conduction edge in GaP and the higher valence edge in GaP"}, "standard_errors": {}, "definitions": {"valence_offset_eV": "The film's valence edge less the substrate's.", "conduction_offset_eV": "The film's conduction edge less the substrate's.", "work_of_separation_J_per_m2": "The energy to part the interface into two relaxed slabs, with the film still strained.", "shortest_distance_across_A": "The shortest distance between an atom of the substrate and one of the film.", "interface_dipole_eV": "How far joining raises the film's levels against the substrate's, from where a common vacuum level puts them."}, "search": ["the learned potential PET-MAD, with D3's dispersion, relaxed 32 placings, and has a work of separation of 0.32 J/m² for this one", "BeS ends, before relaxing and in one cell of its face, in BeS, BeS at 1.7 Å", "GaP ends, before relaxing and in one cell of its face, in GaP, GaP at 1.9 Å"], "other_endings": [], "bonding": "shortest distance across 2.19 Å (P–Be, the film's atom first); contacts within 1.17 times their covalent radii and 0.7 Å of both atoms' shortest: P–Be 3.0 per nm² at 2.19–2.21 Å, P–S 1.5 per nm² at 2.20 Å, Ga–Be 1.5 per nm² at 2.28 Å, Ga–S 1.5 per nm² at 2.42 Å", "structure": {"cell_A": [[6.88, 0.0, 0.0], [0.0, 9.729, 0.0], [0.0, 0.0, 50.4]], "symbols": "Be S Be S Be S Be S Be S Be S Be S Be S Be S Be S Be S Be S Be S Be S Be S Be S Be S Be S Be S Be S Be S Be S Be S Be S Be S Be S Be S Be S Be S Be S Be S Be S Be S Be S Be S Be S Be S Be S Be S Be S Be S Be S Be S Be S Ga P Ga P Ga P Ga P Ga P Ga P Ga P Ga P Ga P Ga P Ga P Ga P Ga P Ga P Ga P Ga P Ga P Ga P Ga P Ga P Ga P Ga P Ga P Ga P Ga P Ga P Ga P Ga P Ga P Ga P", "substrate_atoms": 88, "positions_from_the_learned_potential_A": [[6.88, 9.39, 7.51], [1.72, 3.59, 7.01], [1.72, 2.43, 8.76], [0.0, 1.22, 8.82], [0.0, 9.73, 10.55], [1.72, 3.64, 10.52], [1.72, 2.43, 12.24], [0.0, 1.22, 12.24], [0.0, 0.0, 13.96], [1.72, 3.65, 13.96], [1.72, 2.43, 15.68], [0.0, 1.22, 15.68], [0.0, 0.0, 17.4], [1.72, 3.65, 17.4], [1.72, 2.43, 19.12], [0.0, 1.22, 19.12], [6.88, 0.02, 20.86], [1.71, 3.66, 20.85], [1.67, 2.51, 22.6], [0.03, 1.21, 22.65], [0.19, 9.56, 24.3], [1.63, 3.74, 24.36], [6.88, 4.53, 7.51], [1.72, 8.45, 7.01], [1.72, 7.3, 8.76], [0.0, 6.08, 8.82], [0.0, 4.86, 10.55], [1.72, 8.51, 10.52], [1.72, 7.3, 12.24], [0.0, 6.08, 12.24], [0.0, 4.86, 13.96], [1.72, 8.51, 13.96], [1.72, 7.3, 15.68], [0.0, 6.08, 15.68], [0.0, 4.86, 17.4], [1.72, 8.51, 17.4], [1.72, 7.3, 19.12], [0.0, 6.08, 19.12], [6.87, 4.86, 20.81], [1.72, 8.53, 20.78], [1.76, 7.18, 22.37], [6.85, 6.1, 22.5], [6.78, 5.0, 24.24], [1.82, 8.35, 23.99], [3.44, 9.39, 7.51], [5.16, 3.59, 7.01], [5.16, 2.43, 8.76], [3.44, 1.22, 8.82], [3.44, 9.73, 10.55], [5.16, 3.64, 10.52], [5.16, 2.43, 12.24], [3.44, 1.22, 12.24], [3.44, 0.0, 13.96], [5.16, 3.65, 13.96], [5.16, 2.43, 15.68], [3.44, 1.22, 15.68], [3.44, 0.0, 17.4], [5.16, 3.65, 17.4], [5.16, 2.43, 19.12], [3.44, 1.22, 19.12], [3.43, 0.01, 20.79], [5.18, 3.62, 20.87], [5.2, 2.39, 22.59], [3.42, 1.32, 22.5], [3.47, 9.41, 23.62], [5.08, 3.68, 24.34], [3.44, 4.53, 7.51], [5.16, 8.45, 7.01], [5.16, 7.3, 8.76], [3.44, 6.08, 8.82], [3.44, 4.86, 10.55], [5.16, 8.51, 10.52], [5.16, 7.3, 12.24], [3.44, 6.08, 12.24], [3.44, 4.86, 13.96], [5.16, 8.51, 13.96], [5.16, 7.3, 15.68], [3.44, 6.08, 15.68], [3.44, 4.86, 17.4], [5.16, 8.51, 17.4], [5.16, 7.3, 19.12], [3.44, 6.08, 19.12], [3.47, 4.84, 20.83], [5.15, 8.54, 20.86], [5.15, 7.32, 22.59], [3.48, 6.02, 22.56], [3.33, 5.02, 24.43], [5.16, 8.61, 24.32], [6.54, 8.76, 42.81], [4.48, 0.0, 43.39], [3.41, 8.98, 41.4], [1.15, 0.08, 41.34], [6.85, 8.97, 39.43], [4.57, 0.06, 39.46], [3.42, 8.98, 37.56], [1.15, 0.08, 37.56], [6.86, 8.98, 35.67], [4.59, 0.08, 35.67], [3.42, 8.98, 33.77], [1.15, 0.08, 33.77], [6.86, 8.98, 31.88], [4.59, 0.08, 31.88], [3.41, 8.97, 29.99], [1.14, 0.09, 30.02], [6.84, 9.06, 28.12], [4.53, 9.7, 28.02], [3.2, 8.59, 26.29], [1.08, 0.24, 26.26], [1.96, 5.52, 42.81], [6.77, 6.49, 43.39], [5.71, 5.73, 41.4], [3.45, 6.57, 41.34], [2.26, 5.73, 39.43], [6.86, 6.55, 39.46], [5.71, 5.73, 37.56], [3.44, 6.56, 37.56], [2.27, 5.73, 35.67], [0.0, 6.56, 35.67], [5.71, 5.73, 33.77], [3.44, 6.56, 33.77], [2.27, 5.73, 31.88], [0.0, 6.56, 31.88], [5.74, 5.75, 29.97], [3.48, 6.57, 30.03], [2.34, 5.72, 28.15], [0.13, 6.66, 28.19], [6.02, 5.91, 26.2], [3.58, 6.27, 26.25], [4.25, 2.27, 42.81], [2.19, 3.25, 43.39], [1.12, 2.49, 41.4], [5.74, 3.32, 41.34], [4.55, 2.48, 39.43], [2.28, 3.31, 39.46], [1.12, 2.49, 37.56], [5.74, 3.32, 37.56], [4.56, 2.49, 35.67], [2.3, 3.32, 35.67], [1.12, 2.49, 33.77], [5.74, 3.32, 33.77], [4.56, 2.49, 31.88], [2.3, 3.32, 31.88], [1.09, 2.47, 30.03], [5.71, 3.3, 29.93], [4.43, 2.35, 28.09], [2.27, 3.34, 28.19], [1.05, 2.56, 26.37], [5.72, 3.44, 26.43]], "relaxed_positions_A": [[6.88, 9.39, 7.51], [1.72, 3.59, 7.01], [1.72, 2.43, 8.76], [0.0, 1.22, 8.82], [0.0, 9.73, 10.55], [1.72, 3.64, 10.52], [1.72, 2.43, 12.24], [0.0, 1.22, 12.24], [0.0, 0.0, 13.96], [1.72, 3.65, 13.96], [1.72, 2.43, 15.68], [0.0, 1.22, 15.68], [0.0, 0.0, 17.4], [1.72, 3.65, 17.4], [1.72, 2.43, 19.12], [0.0, 1.22, 19.12], [6.88, 0.02, 20.88], [1.72, 3.65, 20.86], [1.68, 2.5, 22.63], [0.03, 1.22, 22.66], [0.18, 9.56, 24.32], [1.64, 3.74, 24.38], [6.88, 4.53, 7.51], [1.72, 8.45, 7.01], [1.72, 7.3, 8.76], [0.0, 6.08, 8.82], [0.0, 4.86, 10.55], [1.72, 8.51, 10.52], [1.72, 7.3, 12.24], [0.0, 6.08, 12.24], [0.0, 4.86, 13.96], [1.72, 8.51, 13.96], [1.72, 7.3, 15.68], [0.0, 6.08, 15.68], [0.0, 4.86, 17.4], [1.72, 8.51, 17.4], [1.72, 7.3, 19.12], [0.0, 6.08, 19.12], [6.87, 4.86, 20.83], [1.72, 8.52, 20.78], [1.76, 7.19, 22.39], [6.87, 6.09, 22.5], [6.8, 5.02, 24.26], [1.82, 8.36, 24.0], [3.44, 9.39, 7.51], [5.16, 3.59, 7.01], [5.16, 2.43, 8.76], [3.44, 1.22, 8.82], [3.44, 9.73, 10.55], [5.16, 3.64, 10.52], [5.16, 2.43, 12.24], [3.44, 1.22, 12.24], [3.44, 0.0, 13.96], [5.16, 3.65, 13.96], [5.16, 2.43, 15.68], [3.44, 1.22, 15.68], [3.44, 0.0, 17.4], [5.16, 3.65, 17.4], [5.16, 2.43, 19.12], [3.44, 1.22, 19.12], [3.43, 0.01, 20.8], [5.18, 3.61, 20.87], [5.2, 2.38, 22.62], [3.43, 1.3, 22.52], [3.5, 9.41, 23.68], [5.08, 3.68, 24.36], [3.44, 4.53, 7.51], [5.16, 8.45, 7.01], [5.16, 7.3, 8.76], [3.44, 6.08, 8.82], [3.44, 4.86, 10.55], [5.16, 8.51, 10.52], [5.16, 7.3, 12.24], [3.44, 6.08, 12.24], [3.44, 4.86, 13.96], [5.16, 8.51, 13.96], [5.16, 7.3, 15.68], [3.44, 6.08, 15.68], [3.44, 4.86, 17.4], [5.16, 8.51, 17.4], [5.16, 7.3, 19.12], [3.44, 6.08, 19.12], [3.47, 4.84, 20.85], [5.15, 8.53, 20.85], [5.16, 7.32, 22.6], [3.48, 6.02, 22.57], [3.32, 5.04, 24.46], [5.19, 8.57, 24.33], [6.53, 8.76, 42.85], [4.47, 0.0, 43.43], [3.4, 8.97, 41.44], [1.14, 0.08, 41.38], [6.83, 8.97, 39.47], [4.56, 0.06, 39.5], [3.4, 8.97, 37.6], [1.13, 0.07, 37.6], [6.84, 8.97, 35.71], [4.57, 0.07, 35.71], [3.4, 8.97, 33.81], [1.13, 0.07, 33.81], [6.84, 8.97, 31.92], [4.57, 0.07, 31.92], [3.39, 8.96, 30.04], [1.12, 0.09, 30.05], [6.81, 9.04, 28.17], [4.5, 9.7, 28.06], [3.12, 8.6, 26.38], [1.04, 0.25, 26.29], [1.94, 5.51, 42.85], [6.76, 6.49, 43.43], [5.69, 5.73, 41.44], [3.43, 6.56, 41.38], [2.25, 5.72, 39.47], [6.85, 6.55, 39.5], [5.7, 5.73, 37.6], [3.43, 6.56, 37.6], [2.26, 5.73, 35.71], [-0.01, 6.56, 35.71], [5.7, 5.73, 33.81], [3.43, 6.56, 33.81], [2.26, 5.73, 31.92], [-0.01, 6.56, 31.92], [5.73, 5.75, 30.0], [3.47, 6.56, 30.06], [2.34, 5.73, 28.17], [0.11, 6.65, 28.21], [6.02, 5.94, 26.2], [3.58, 6.28, 26.27], [4.23, 2.27, 42.85], [2.17, 3.24, 43.43], [1.11, 2.49, 41.44], [5.73, 3.32, 41.38], [4.54, 2.48, 39.47], [2.26, 3.3, 39.5], [1.11, 2.49, 37.6], [5.72, 3.32, 37.6], [4.55, 2.49, 35.71], [2.28, 3.32, 35.71], [1.11, 2.49, 33.81], [5.72, 3.32, 33.81], [4.55, 2.49, 31.92], [2.28, 3.32, 31.92], [1.07, 2.48, 30.06], [5.69, 3.3, 29.96], [4.42, 2.36, 28.12], [2.26, 3.35, 28.22], [1.03, 2.57, 26.41], [5.7, 3.44, 26.45]], "largest_force_eV_per_A": 0.014}, "run_times": ["structure search with the learned potential PET-MAD and D3 (148 atoms): 308 s on 16 vCPUs (AMD EPYC).", "r²SCAN+rVV10 potentials and edges of a bulk crystal in our DFT code, 2 runs (2 atoms): 3 to 4 s each on 16 vCPUs (AMD EPYC).", "HSE06 band edges of a bulk crystal in our DFT code, 2 runs (2 atoms): 6 to 8 s each on 16 vCPUs (AMD EPYC, Intel Xeon).", "r²SCAN+rVV10 relaxation of a slab in our DFT code, 3 runs (60 to 148 atoms): 30 to 166 s each on 16 vCPUs (AMD EPYC).", "r²SCAN+rVV10 single point of a slab in our DFT code, 3 runs (60 to 148 atoms): 19 to 66 s each on 16 vCPUs (AMD EPYC)."]}